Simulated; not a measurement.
{"formula": "Y3MnGa3", "space_group": "C2/m", "property": "plasma frequency and Fermi velocity", "method": {"name": "r²SCAN", "program": "The DFT code and BoltzTraP2 26.3.1", "known_error": "In our tests on 28 metals, its plasma frequencies missed the measured ones by 13% in the median and were mostly too high, most of all in the magnets Fe and FeSn, at 1.7 and 2.6 times the measured."}, "notes": ["BoltzTraP2 interpolated the bands from 551 irreducible k-points. The sums over the Fermi surface are at 300 K, without spin–orbit coupling. The plasma frequency is Drude's, unscreened. All electrons are taken to have one mean free path λ, which isn't calculated. Correlations that make electrons heavier are left out.", "These are the figures of the magnetic order that is given, and can change much with that order.", "The remaining notes are on the crystal's structure and ground state.", "r²SCAN can give a metal moments that are too large, or that the real one lacks, and can choose the wrong order."], "structure": {"cell": {"a": 11.015, "b": 4.318, "c": 14.09, "beta": 110.03}, "sites": [["Y", "4i", 0.0224, 0, 0.3779], ["Y", "4i", 0.1041, 0, 0.9209], ["Y", "4i", 0.2399, 0, 0.2278], ["Mn", "4i", 0.2577, 0, 0.595], ["Ga", "4i", 0.3691, 0, 0.4562], ["Ga", "4i", 0.3925, 0, 0.9252], ["Ga", "4i", 0.4644, 0, 0.7678]], "relaxed_in": "r²SCAN", "starting_structure": "a guess, made by putting other elements into a known structure and scaling its cell"}, "values": {"plasma_frequency_eV": 2.13, "rms_fermi_velocity_1e5_m_per_s": 2.95, "resistivity_times_mean_free_path_1e-16_ohm_m2": 34.8, "lowest_plasma_frequency_eV": 1.35, "highest_plasma_frequency_eV": 2.79, "resistivity_times_mean_free_path_along_best_axis_1e-16_ohm_m2": 21.0, "resistivity_times_mean_free_path_along_worst_axis_1e-16_ohm_m2": 81.9, "spin_polarisation_of_current_percent": 39}, "ground_state": {"method": "r²SCAN", "program": "dft", "energy_above_hull_meV_per_atom": 9, "magnetic_order": "ferromagnetic"}, "notes_on_the_results": {"notes": ["The plasma frequency is 2.79 eV along b, 2.01 at 8° from a and 1.35 at 8° from the normal to the ab plane, with a root mean square of 2.13.", "The resistivity times λ is 21.0 × 10⁻¹⁶ Ω m² along b, 38.1 at 8° from a and 81.9 at 8° from the normal to the ab plane, with a harmonic mean of 34.8.", "The mean plasma frequency is 1.78 eV for the majority spin and 1.18 eV for the minority spin, which add in squares. In these sums the two spins have 0.21 and 0.24 states per eV and atom, with root-mean-square velocities of 3.58 and 2.24 × 10⁵ m/s. With one relaxation time, the current's spin polarisation is 39%, in favour of the majority spin."]}, "run_times": {"this_property": ["r²SCAN single point with band energies, 5 runs (14 atoms, 384 k-points, spin-polarised): from 46 s (bands at 198 k-points) to 91 s (bands at 320 k-points) on 16 vCPUs (AMD EPYC), summing to 5.6 min.", "BoltzTraP2, band interpolation and Boltzmann transport, 3 runs (14 atoms): from 4 s (20 bands, 82 irreducible k-points) to 6 s (20 bands, 551 irreducible k-points) on 4 vCPUs (AMD EPYC), summing to 14 s.", "Together these used 90 vCPU-minutes."]}}